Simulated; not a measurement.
{"formula": "GeTe2F12", "space_group": "Pnnm", "property": "orbital make-up of the electronic states", "method": {"name": "r²SCAN, with Löwdin's projections of the states", "program": "our DFT code", "known_error": "In our tests on 61 crystals, our DFT code and VASP agreed within 0.05 eV on a centre and 1 point on a share nine times in ten, but another choice of orbitals often changes a share by 10 to 60% of itself, and typically moves a centre by 0.1 eV, or by 0.3 for an early metal's d and 0.7 for a metal's p."}, "notes": ["Our DFT code projects the states on free atoms' orbitals, made orthogonal by Löwdin's method, and our own script averages over energy, so counts and shares are approximate.", "A shell's centre is the mean energy of the middle 80% of its filled states, over all its element's atoms, and its marks are the means around their 10% and 90% points. Its count includes its share of the bonds, so a formally empty shell has one too.", "What a shell has below the lowest energy that is counted, as in the 2s bands of N, O and F, is left out, so its count can be short.", "Energies are from the valence-band top, and states are counted down to −12 eV, or −17 for Ge 4s and Te 5s. A shell may have gaps between its marks, so its centre is a mean and needn't be a level. Weight in a distant band can pull a mark far out, and the centre too.", "The shares of the highest filled and the lowest empty state are means over any states that are degenerate with them. Those within 0.3 eV can differ, since a flatter band nearby can outweigh that state.", "The rest of the states lies in shells that aren't named, such as most elements' outer s, or in no orbital, as between the atoms.", "These states are calculated without spin–orbit coupling, which would split Te 5p.", "The remaining notes are on the crystal's structure and ground state.", "The gap of a halide in r²SCAN is typically 25 to 35% too narrow, by our tests."], "values": {"filled_shells": {"Ge 4s": {"electrons_per_atom": 0.5, "centre_eV": -7.16, "lower_mark_eV": -8.0, "upper_mark_eV": -5.0}, "Ge 4p": {"electrons_per_atom": 0.7, "centre_eV": -4.14, "lower_mark_eV": -5.2, "upper_mark_eV": -2.2}, "Te 5s": {"electrons_per_atom": 1.6, "centre_eV": -6.91, "lower_mark_eV": -9.4, "upper_mark_eV": -0.2}, "Te 5p": {"electrons_per_atom": 1.4, "centre_eV": -3.88, "lower_mark_eV": -5.4, "upper_mark_eV": -0.4}, "F 2p": {"electrons_per_atom": 5.6, "centre_eV": -2.3, "lower_mark_eV": -4.9, "upper_mark_eV": -0.9}}, "shares_within_0.3_eV_of_the_valence_band_top_percent": {"F 2p": 65, "Te 5s": 21, "Te 5p": 12, "the rest": 2}, "shares_within_0.3_eV_of_the_conduction_band_bottom_percent": {"Te 5p": 51, "F 2p": 19, "Ge 4s": 16, "the rest": 12}, "shares_of_the_highest_filled_state_percent": {"F 2p": 64, "Te 5s": 22, "Te 5p": 12, "the rest": 2}, "shares_of_the_lowest_empty_state_percent": {"Te 5p": 51, "F 2p": 18, "Ge 4s": 17, "the rest": 13}}, "structure": {"cell": {"a": 7.09, "b": 10.832, "c": 6.369}, "sites": [["Ge", "2a", 0, 0, 0], ["Te", "4g", 0.3848, 0.2944, 0], ["F", "4g", 0.1621, 0.1274, 0], ["F", "4g", 0.3828, 0.6254, 0], ["F", "8h", 0.0176, 0.69, 0.2946], ["F", "8h", 0.1395, 0.924, 0.1989]], "relaxed_in": "r²SCAN", "starting_structure": "a guess, made by putting other elements into another crystal's structure, and relaxing or resizing it with learned potentials"}, "ground_state": {"method": "r²SCAN", "program": "our DFT code", "energy_above_hull_meV_per_atom": 0, "magnetic_order": "none"}, "run_times": {"this_property": ["Our DFT code, r²SCAN single point with density of states (30 atoms, 48 k-points, 360-point k-mesh for the density of states): 46 s on 16 vCPUs (AMD EPYC)."]}}